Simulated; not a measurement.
{"formula": "FrCaBr3", "space_group": "Pm-3m", "property": "orbital make-up of the electronic states", "method": {"name": "r²SCAN+rVV10, with Löwdin's projections of the states", "program": "our DFT code", "known_error": "In our tests on 61 crystals, our DFT code and VASP agreed within 0.05 eV on a centre and 1 point on a share nine times in ten, but another choice of orbitals often changes a share by 10 to 60% of itself, and typically moves a centre by 0.1 eV, or by 0.3 for an early metal's d and 0.7 for a metal's p."}, "notes": ["Our DFT code projects the states on free atoms' orbitals, made orthogonal by Löwdin's method, and our own script averages over energy, so counts and shares are approximate.", "A shell's centre is the mean energy of the middle 80% of its filled states, over all its element's atoms, and its marks are the means around their 10% and 90% points. Its count includes its share of the bonds, so a formally empty shell has one too.", "Energies are from the valence-band top, and states are counted down to −17 eV. A shell may have gaps between its marks, so its centre is a mean and needn't be a level. Weight in a distant band can pull a mark far out, and the centre too.", "The shares of the highest filled and the lowest empty state are means over any states that are degenerate with them. Those within 0.3 eV can differ, since a flatter band nearby can outweigh that state.", "The empty d shell of Ca is projected on for the shares, and not for the counts.", "The d shell of Ca is wide enough to take in part of the neighbours' states, so its weight in the filled states can be too high.", "These states are calculated without spin–orbit coupling, which would split Br 4p.", "The remaining notes are on the crystal's structure and ground state.", "Nearly all the compounds of Fr from which the hull is built are copies of like elements' compounds, so a missing competing phase is likelier than usual.", "The gap of a halide in r²SCAN+rVV10 is typically 25 to 35% too narrow, by our tests."], "caution": "Some of these results are doubtful; see the notes after them.", "values": {"filled_shells": {"Br 4p": {"electrons_per_atom": 5.8, "centre_eV": -1.04, "lower_mark_eV": -2.0, "upper_mark_eV": -0.3}}, "shares_within_0.3_eV_of_the_valence_band_top_percent": {"Br 4p": 99, "the rest": 1}, "shares_within_0.3_eV_of_the_conduction_band_bottom_percent": {"Ca 3d": 16, "Br 4p": 1, "the rest": 83}, "shares_of_the_highest_filled_state_percent": {"Br 4p": 100}, "shares_of_the_lowest_empty_state_percent": {"the rest": 100}}, "structure": {"cell": {"a": 5.674}, "sites": [["Fr", "1a", 0, 0, 0], ["Ca", "1b", 0.5, 0.5, 0.5], ["Br", "3c", 0, 0.5, 0.5]], "relaxed_in": "r²SCAN+rVV10", "starting_structure": "a guess, made by putting other elements into another crystal's structure, with its cell estimated from like compounds, by learned potentials and a fit to DFT's volumes"}, "ground_state": {"method": "r²SCAN+rVV10", "program": "our DFT code", "energy_above_hull_meV_per_atom": 0, "magnetic_order": "none"}, "notes_on_the_results": {"notes": ["The rest of the states lies in shells that aren't named, such as most elements' outer s, or in no orbital, as between the atoms. At the conduction-band bottom it is so large that the named shells are a poor description. Most metals' empty p shells aren't projected on, so their neighbours' counts and shares take in part of that weight."]}, "run_times": {"this_property": ["Our DFT code, r²SCAN+rVV10 single point with density of states, 2 runs (5 atoms, 5×5×5 k-mesh, 10×10×10 k-mesh for the density of states): 21 to 22 s each on 4 vCPUs (Intel Xeon).", "Of these, the runs added for the analysis of the shells (methods run: r²SCAN+rVV10) used 84 vCPU-seconds.", "Of these, the runs added for the analysis of the band edges (methods run: r²SCAN+rVV10) used 88 vCPU-seconds.", "A calculation may also rest on runs that weren't added for it."]}}